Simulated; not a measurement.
{"series": "Selective deposition: each precursor on a layer of SiMe₃(NMe₂) [(dimethylamino)trimethylsilane] on bare Cu(110)", "what_changes": "the precursor", "about": "These values are gathered from the members' own records, and the series may have further members that aren't given here. A pair of members is compared in the methods that have both. The methods disagree on it if two put it in opposite orders, each by more than any stated margin, and it's otherwise too close to tell if one is within that margin. Signs are counted likewise. A percentage is null where the mean size is within the margin. Agreement between methods doesn't show that they're right.", "quantities": [{"quantity": "the whole precursor's adsorption energy on the full layer, in eV", "methods_and_checks": ["Plane-wave PAW DFT on slabs in the DFT code. Learned potentials proposed the structures, r²SCAN+rVV10 converged them, and any other method is a single point on those. Energies have no zero-point terms. Each member has the fastest of its searched reactions, by transition-state theory at 250 °C and 10 Pa, so the sort can change along the series. A product can fall back until its by-product leaves, or until a further step uses it up, which is assumed to take a second. An H atom that splits off an arriving molecule on a metal is assumed not to return. The layer is one packing in a small periodic cell, on an ideal slab, and a missing molecule repeats in every cell. A real layer has a range of gaps, and boundaries and dirt, and can spread aside to make room. A co-reactant can also change it, as by hydrolysing a silane's remaining ligands. So these numbers don't say whether a real film grows. No barrier in a layer has been checked against a measurement. Forty cases on layers were searched again, from another seed and with twice the effort. In r²SCAN+rVV10, 76 bound states moved by 0.06 eV on average (5% of the binding), and three were lower by 0.2 to 0.9 eV. 126 reactions' tops moved by 0.15 eV (13% of their mean distance from the gas's level): 12 were lower by 0.2 to 1.3 eV, and 14 higher by 0.2 to 1.0. So the fastest rate at 250 °C moved over a hundredfold on 17 of 75 faces. Both searches share their potentials and their rules for sites, and can miss the same path. These are calculated steps on ideal slabs, and no forecast of whether or where a film grows, even where the methods agree. A rule that we built on such steps called 22 of 50 published cases of selective deposition rightly (44%), where always saying “no selectivity” gets 25."], "members": [{"member": "HfCl₄ [hafnium tetrachloride]", "r²SCAN+rVV10": -1.19, "rev-vdW-DF2": -0.78, "optB88-vdW": -0.98}, {"member": "MoCl₅ [molybdenum pentachloride]", "r²SCAN+rVV10": -3.89, "rev-vdW-DF2": -2.68, "optB88-vdW": -2.76}, {"member": "MoO₂Cl₂ [dichlorodioxomolybdenum]", "r²SCAN+rVV10": -1.8, "rev-vdW-DF2": -1.33, "optB88-vdW": -1.51}, {"member": "Ru(EtCp)₂ [bis(ethylcyclopentadienyl)ruthenium]", "r²SCAN+rVV10": -0.84, "rev-vdW-DF2": -0.7, "optB88-vdW": -1.0}]}, {"quantity": "the energy of the fastest reaction's top on the full layer, from the reactants, in eV", "methods_and_checks": ["Plane-wave PAW DFT on slabs in the DFT code. Learned potentials proposed the structures, r²SCAN+rVV10 converged them, and any other method is a single point on those. Energies have no zero-point terms. Each member has the fastest of its searched reactions, by transition-state theory at 250 °C and 10 Pa, so the sort can change along the series. A product can fall back until its by-product leaves, or until a further step uses it up, which is assumed to take a second. An H atom that splits off an arriving molecule on a metal is assumed not to return. The layer is one packing in a small periodic cell, on an ideal slab, and a missing molecule repeats in every cell. A real layer has a range of gaps, and boundaries and dirt, and can spread aside to make room. A co-reactant can also change it, as by hydrolysing a silane's remaining ligands. So these numbers don't say whether a real film grows. No barrier in a layer has been checked against a measurement. Forty cases on layers were searched again, from another seed and with twice the effort. In r²SCAN+rVV10, 76 bound states moved by 0.06 eV on average (5% of the binding), and three were lower by 0.2 to 0.9 eV. 126 reactions' tops moved by 0.15 eV (13% of their mean distance from the gas's level): 12 were lower by 0.2 to 1.3 eV, and 14 higher by 0.2 to 1.0. So the fastest rate at 250 °C moved over a hundredfold on 17 of 75 faces. Both searches share their potentials and their rules for sites, and can miss the same path. These are calculated steps on ideal slabs, and no forecast of whether or where a film grows, even where the methods agree. A rule that we built on such steps called 22 of 50 published cases of selective deposition rightly (44%), where always saying “no selectivity” gets 25."], "members": [{"member": "HfCl₄ [hafnium tetrachloride]", "note": "[C₅H₁₄NSi]* + HfCl₄ → Cl* + [C₅H₁₄NSi]HfCl₃*, where the inhibitor's group is in square brackets. Its top is a constrained structure, and no saddle.", "r²SCAN+rVV10": -0.59, "rev-vdW-DF2": -0.37, "optB88-vdW": -0.61}, {"member": "MoCl₅ [molybdenum pentachloride]", "note": "MoCl₅ → MoCl₄* + Cl*. Somewhere on its path inhibitors have moved across the face, with no barrier calculated for that.", "r²SCAN+rVV10": -3.45, "rev-vdW-DF2": -2.36, "optB88-vdW": -2.44}, {"member": "MoO₂Cl₂ [dichlorodioxomolybdenum]", "note": "MoO₂Cl₂ → MoO₂Cl* + Cl*. Its top is a constrained structure, and no saddle.", "r²SCAN+rVV10": -0.73, "rev-vdW-DF2": 0.16, "optB88-vdW": 0.05}, {"member": "Ru(EtCp)₂ [bis(ethylcyclopentadienyl)ruthenium]", "note": "Ru(EtCp)₂ → C₁₄H₁₇Ru* + H*, by C–H scission.", "rev-vdW-DF2": 1.33, "optB88-vdW": 1.13}]}, {"quantity": "the whole precursor's adsorption energy on the layer with one molecule missing, in eV", "methods_and_checks": ["Plane-wave PAW DFT on slabs in the DFT code. Learned potentials proposed the structures, r²SCAN+rVV10 converged them, and any other method is a single point on those. Energies have no zero-point terms. Each member has the fastest of its searched reactions, by transition-state theory at 250 °C and 10 Pa, so the sort can change along the series. A product can fall back until its by-product leaves, or until a further step uses it up, which is assumed to take a second. An H atom that splits off an arriving molecule on a metal is assumed not to return. The layer is one packing in a small periodic cell, on an ideal slab, and a missing molecule repeats in every cell. A real layer has a range of gaps, and boundaries and dirt, and can spread aside to make room. A co-reactant can also change it, as by hydrolysing a silane's remaining ligands. So these numbers don't say whether a real film grows. No barrier in a layer has been checked against a measurement. Forty cases on layers were searched again, from another seed and with twice the effort. In r²SCAN+rVV10, 76 bound states moved by 0.06 eV on average (5% of the binding), and three were lower by 0.2 to 0.9 eV. 126 reactions' tops moved by 0.15 eV (13% of their mean distance from the gas's level): 12 were lower by 0.2 to 1.3 eV, and 14 higher by 0.2 to 1.0. So the fastest rate at 250 °C moved over a hundredfold on 17 of 75 faces. Both searches share their potentials and their rules for sites, and can miss the same path. These are calculated steps on ideal slabs, and no forecast of whether or where a film grows, even where the methods agree. A rule that we built on such steps called 22 of 50 published cases of selective deposition rightly (44%), where always saying “no selectivity” gets 25."], "members": [{"member": "HfCl₄ [hafnium tetrachloride]", "r²SCAN+rVV10": -2.66, "rev-vdW-DF2": -1.84, "optB88-vdW": -1.85}, {"member": "MoCl₅ [molybdenum pentachloride]", "r²SCAN+rVV10": -5.48, "rev-vdW-DF2": -4.03, "optB88-vdW": -4.1}, {"member": "MoO₂Cl₂ [dichlorodioxomolybdenum]", "r²SCAN+rVV10": -2.77, "rev-vdW-DF2": -1.97, "optB88-vdW": -2.01}, {"member": "Ru(EtCp)₂ [bis(ethylcyclopentadienyl)ruthenium]", "r²SCAN+rVV10": -1.42, "rev-vdW-DF2": -1.07, "optB88-vdW": -1.36}]}, {"quantity": "the energy of the fastest reaction's top on the layer with one molecule missing, from the reactants, in eV", "methods_and_checks": ["Plane-wave PAW DFT on slabs in the DFT code. Learned potentials proposed the structures, r²SCAN+rVV10 converged them, and any other method is a single point on those. Energies have no zero-point terms. Each member has the fastest of its searched reactions, by transition-state theory at 250 °C and 10 Pa, so the sort can change along the series. A product can fall back until its by-product leaves, or until a further step uses it up, which is assumed to take a second. An H atom that splits off an arriving molecule on a metal is assumed not to return. The layer is one packing in a small periodic cell, on an ideal slab, and a missing molecule repeats in every cell. A real layer has a range of gaps, and boundaries and dirt, and can spread aside to make room. A co-reactant can also change it, as by hydrolysing a silane's remaining ligands. So these numbers don't say whether a real film grows. No barrier in a layer has been checked against a measurement. Forty cases on layers were searched again, from another seed and with twice the effort. In r²SCAN+rVV10, 76 bound states moved by 0.06 eV on average (5% of the binding), and three were lower by 0.2 to 0.9 eV. 126 reactions' tops moved by 0.15 eV (13% of their mean distance from the gas's level): 12 were lower by 0.2 to 1.3 eV, and 14 higher by 0.2 to 1.0. So the fastest rate at 250 °C moved over a hundredfold on 17 of 75 faces. Both searches share their potentials and their rules for sites, and can miss the same path. These are calculated steps on ideal slabs, and no forecast of whether or where a film grows, even where the methods agree. A rule that we built on such steps called 22 of 50 published cases of selective deposition rightly (44%), where always saying “no selectivity” gets 25."], "members": [{"member": "HfCl₄ [hafnium tetrachloride]", "note": "No further reaction was searched, since in the learned potential the precursor reacts freely with the face itself. The products of scission of its Hf–Cl bond didn't keep their bonds as DFT relaxed them."}, {"member": "MoCl₅ [molybdenum pentachloride]", "note": "No further reaction was searched, since in the learned potential the precursor reacts freely with the face itself. The products of scission of its Mo–Cl bond didn't keep their bonds as DFT relaxed them."}, {"member": "MoO₂Cl₂ [dichlorodioxomolybdenum]", "note": "MoO₂Cl₂ → MoO₂Cl* + Cl*. It's taken to have no barrier, which DFT didn't test. Somewhere on its path inhibitors have moved across the face, with no barrier calculated for that."}, {"member": "Ru(EtCp)₂ [bis(ethylcyclopentadienyl)ruthenium]", "note": "Ru(EtCp)₂ → C₁₄H₁₇Ru* + H*, by C–H scission.", "r²SCAN+rVV10": -0.25, "rev-vdW-DF2": 0.16, "optB88-vdW": -0.1}]}]}